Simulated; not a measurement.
{"material": "I-42d CuInS₂(110) on F-43m GaAs(110)", "family": "junctions of semiconductors and insulators", "design": {"substrate": "GaAs", "film": "CuInS2", "fit": 1}, "method": "One abrupt interface between two stoichiometric slabs in vacuum, at 0 K, with the film strained to the substrate. Indices are on the axes of each space group's standard setting. Each crystal was relaxed beforehand in r²SCAN+rVV10 in VASP. The learned potential PET-MAD ranked its faces and endings, and with D3 chose the arrangement, and but for magnetic metals and some other magnets set the film's thinning and inner displacements and each slab's far face, which DFT holds as they are. r²SCAN+rVV10 in our DFT code (PAW, 480 eV, dipole correction) relaxed up to 6 Å on each side of the interface, and the same atoms of each slab alone, for up to three pairs of endings. The values are those of the pair with the highest work of separation less the cost of its two cuts, which is the potential's less what the bare slabs gain in DFT. Band edges are those of the unstrained bulk crystals in HSE06, plus any spin–orbit shift from r²SCAN in VASP, lined up by the atoms' potentials in each slab's middle, and followed to the interface along any field there.", "check_against_measurements": {"summary": "The valence offsets were compared with published measurements on 103 pairs, whatever face was measured, and the conduction offsets on 40, many of them derived from measured gaps. They were 0.91 and 0.93 eV off (root mean square). Half of the valence offsets were within 0.38 eV, but 19 missed by over 1 eV, and the worst by 3.9 eV. Sorted afterwards, those with a face that is said to be made neutral by a partly filled plane, or with a warning of a field, did no better than predicting no change, and those with a gap of over 6 eV were about 1.2 eV off. The work and the dipole are unchecked. About a fifth of the library was added after this comparison: most of its magnets, ordered alloys and semimetals, every crystal of over 24 atoms, and those with Pr, Nd or a noble gas.", "properties": {"valence offset": {"bar": "missed, with a mean error in a change of 0.92 eV, against a bar of 0.35 and 1.76 for predicting no change", "least_change_taken_as_resolved": "0.95 eV"}, "conduction offset": {"bar": "missed, with a mean error in a change of 0.70 eV, against a bar of 0.35 and 1.42 for predicting no change", "least_change_taken_as_resolved": "0.95 eV"}}}, "known_limit": "Our DFT code often warns that a k-mesh, which is shifted off Γ, lacks the crystal's symmetry. For 107 bulk crystals with that warning, the HSE06 gaps were within 0.1 eV of VASP's. Its effect on the slabs is untested.", "warnings": ["Nothing tests how far the two crystals would react in time, or whether this interface could be grown. Other faces, endings or oxygen contents can give very different values."], "substrate": {"formula": "GaAs", "space_group": "F-43m", "lattice_lengths_A": [5.65, 5.65, 5.65], "face": "(110)", "cells_in_the_ending": 1, "outer_planes_before_relaxing": "GaAs, GaAs at 2.0 Å", "on_the_relaxed_bare_face": "each element's outermost atom lies at a depth of 0.0 Å for As and 0.7 Å for Ga", "hse06_gap_eV": 1.31, "r2scan_rvv10_gap_without_spin_orbit_coupling_eV": 1.02, "spin_orbit_coupling_included": true, "bare_ionisation_energy_eV": 5.17, "bare_electron_affinity_eV": 3.87}, "film": {"formula": "CuInS2", "space_group": "I-42d", "lattice_lengths_A": [5.497, 5.497, 11.102], "face": "(110)", "cells_in_the_ending": 1, "outer_planes_before_relaxing": "CuInS₂, CuInS₂ at 2.1 Å", "on_the_relaxed_bare_face": "each element's outermost atom lies at a depth of 0.0 Å for S, 0.7 Å for In and 0.7 Å for Cu", "note": "The lattice lengths are the unstrained crystal's, and the bare levels the strained film's.", "hse06_gap_eV": 1.19, "r2scan_rvv10_gap_without_spin_orbit_coupling_eV": 0.36, "spin_orbit_coupling_included": true, "bare_ionisation_energy_eV": 5.83, "bare_electron_affinity_eV": 4.64}, "fit": "1 cell of CuInS₂(110) on 2 of GaAs(110), with [1-1-1] along [1-1-2], in 45.1 Å² and 96 atoms; the film is strained by +2.8% and +1.8% in the plane and −1.9% along its normal", "values": {"valence_offset_eV": -0.54, "conduction_offset_eV": -0.66, "work_of_separation_J_per_m2": 1.43, "shortest_distance_across_A": 2.35, "interface_dipole_eV": 0.11, "alignment": "staggered (type II), with the lower conduction edge in CuInS₂ and the higher valence edge in GaAs"}, "standard_errors": {}, "definitions": {"valence_offset_eV": "The film's valence edge less the substrate's.", "conduction_offset_eV": "The film's conduction edge less the substrate's.", "work_of_separation_J_per_m2": "The energy to part the interface into two relaxed slabs, with the film still strained.", "shortest_distance_across_A": "The shortest distance between an atom of the substrate and one of the film.", "interface_dipole_eV": "How far joining raises the film's levels against the substrate's, from where a common vacuum level puts them."}, "search": ["the learned potential PET-MAD, with D3's dispersion, relaxed 32 placings, and has a work of separation of 1.35 J/m² for this one", "GaAs ends, before relaxing and in one cell of its face, in GaAs, GaAs at 2.0 Å", "CuInS₂ ends, before relaxing and in one cell of its face, in CuInS₂, CuInS₂ at 2.1 Å"], "other_endings": [], "bonding": "shortest distance across 2.35 Å (S–Ga, the film's atom first); contacts within 1.17 times their covalent radii and 0.7 Å of both atoms' shortest: S–Ga 4.4 per nm² at 2.35–2.40 Å, Cu–As 2.2 per nm² at 2.38 Å, In–As 2.2 per nm² at 2.59 Å", "structure": {"cell_A": [[3.995, 5.65, 0.0], [-3.995, 5.65, 0.0], [0.0, 0.0, 60.48]], "symbols": "Ga As Ga As Ga As Ga As Ga As Ga As Ga As Ga As Ga As Ga As Ga As Ga As Ga As Ga As Ga As Ga As Ga As Ga As Ga As Ga As Ga As Ga As Ga As Ga As S Cu In S S Cu In S S Cu In S S Cu In S S Cu In S S Cu In S S Cu In S S Cu In S S Cu In S S Cu In S S Cu In S S Cu In S", "substrate_atoms": 48, "positions_from_the_learned_potential_A": [[-2.0, 8.07, 8.28], [-0.01, 1.23, 7.61], [-0.0, 0.01, 9.76], [1.99, 4.25, 9.86], [-2.0, 8.46, 11.86], [-0.0, 1.39, 11.83], [-3.99, 5.65, 13.84], [2.0, 4.24, 13.84], [2.0, 2.82, 15.84], [-0.0, 1.41, 15.84], [0.0, 0.0, 17.83], [2.0, 4.24, 17.83], [2.0, 2.82, 19.83], [0.0, 1.41, 19.83], [0.0, 0.0, 21.83], [2.0, 4.24, 21.83], [2.0, 2.82, 23.83], [-0.0, 1.41, 23.83], [3.99, 5.65, 25.83], [2.0, 4.23, 25.82], [2.01, 2.87, 27.86], [0.01, 1.43, 27.82], [3.91, 5.55, 29.72], [2.0, 4.09, 29.96], [1.99, 8.07, 8.28], [-0.01, 6.88, 7.61], [-0.0, 5.66, 9.76], [-2.0, 4.25, 9.86], [2.0, 8.46, 11.86], [-0.0, 7.04, 11.83], [0.0, 5.65, 13.84], [-2.0, 4.24, 13.84], [2.0, 8.47, 15.84], [-0.0, 7.06, 15.84], [-0.0, 5.65, 17.83], [-2.0, 4.24, 17.83], [2.0, 8.47, 19.83], [0.0, 7.06, 19.83], [0.0, 5.65, 21.83], [-2.0, 4.24, 21.83], [2.0, 8.47, 23.83], [0.0, 7.06, 23.83], [0.01, 5.65, 25.83], [-2.0, 4.25, 25.8], [1.99, 8.46, 27.76], [-0.0, 7.06, 27.83], [0.09, 5.59, 29.79], [-1.99, 4.27, 29.71], [2.05, 4.01, 52.76], [0.0, 10.67, 52.14], [-0.15, 4.93, 52.15], [-2.19, 3.94, 52.87], [-0.14, 1.24, 50.9], [2.0, 8.39, 50.95], [-1.96, 8.14, 50.8], [0.17, 6.89, 50.69], [-1.92, 4.01, 49.0], [-0.0, 5.35, 48.94], [-0.04, 11.02, 48.92], [1.87, 3.99, 48.79], [-0.13, 6.82, 47.11], [-2.02, 8.18, 47.0], [1.98, 8.17, 47.0], [0.09, 1.17, 46.89], [2.09, 3.99, 45.2], [-0.02, 11.0, 45.1], [-0.02, 5.35, 45.09], [-2.13, 3.99, 44.99], [-0.13, 1.17, 43.3], [1.98, 8.18, 43.19], [-2.02, 8.17, 43.19], [0.09, 6.82, 43.08], [-1.91, 3.99, 41.39], [-0.02, 5.36, 41.28], [-0.02, 11.0, 41.28], [1.87, 3.99, 41.18], [-0.13, 6.82, 39.48], [-2.02, 8.18, 39.38], [1.98, 8.17, 39.38], [0.09, 1.17, 39.27], [2.09, 3.99, 37.58], [-0.02, 11.0, 37.47], [-0.02, 5.35, 37.47], [-2.13, 3.99, 37.37], [-0.14, 1.17, 35.67], [1.96, 8.16, 35.59], [-2.01, 8.16, 35.59], [0.08, 6.81, 35.45], [-1.91, 3.99, 33.8], [-0.04, 5.35, 33.63], [-0.03, 10.97, 33.69], [1.85, 3.99, 33.59], [-0.09, 6.79, 31.81], [-1.93, 8.19, 31.78], [1.92, 8.28, 31.7], [0.1, 1.25, 31.72]], "relaxed_positions_A": [[-2.0, 8.07, 8.28], [-0.01, 1.23, 7.61], [-0.0, 0.01, 9.76], [1.99, 4.25, 9.86], [-2.0, 8.46, 11.86], [-0.0, 1.39, 11.83], [-3.99, 5.65, 13.84], [2.0, 4.24, 13.84], [2.0, 2.82, 15.84], [0.0, 1.41, 15.84], [0.0, 0.0, 17.83], [2.0, 4.24, 17.83], [2.0, 2.82, 19.83], [0.0, 1.41, 19.83], [0.0, 0.0, 21.83], [2.0, 4.24, 21.83], [2.0, 2.82, 23.83], [0.0, 1.41, 23.83], [3.99, 5.65, 25.83], [2.0, 4.23, 25.82], [2.01, 2.87, 27.86], [0.01, 1.43, 27.82], [3.92, 5.55, 29.73], [1.99, 4.1, 29.94], [1.99, 8.07, 8.28], [-0.01, 6.88, 7.61], [-0.0, 5.66, 9.76], [-2.0, 4.25, 9.86], [2.0, 8.46, 11.86], [-0.0, 7.04, 11.83], [0.0, 5.65, 13.84], [-2.0, 4.24, 13.84], [2.0, 8.47, 15.84], [0.0, 7.06, 15.84], [0.0, 5.65, 17.83], [-2.0, 4.24, 17.83], [2.0, 8.47, 19.83], [0.0, 7.06, 19.83], [0.0, 5.65, 21.83], [-2.0, 4.24, 21.83], [2.0, 8.47, 23.83], [0.0, 7.06, 23.83], [0.01, 5.66, 25.83], [-2.0, 4.25, 25.8], [1.99, 8.46, 27.76], [-0.01, 7.06, 27.84], [0.08, 5.59, 29.81], [-1.99, 4.26, 29.72], [2.05, 4.01, 52.77], [0.0, 10.66, 52.15], [-0.15, 4.93, 52.17], [-2.2, 3.94, 52.89], [-0.14, 1.24, 50.91], [2.0, 8.39, 50.96], [-1.96, 8.14, 50.82], [0.17, 6.88, 50.7], [-1.92, 4.01, 49.02], [-0.0, 5.35, 48.96], [-0.04, 11.02, 48.93], [1.87, 3.99, 48.8], [-0.13, 6.81, 47.12], [-2.02, 8.18, 47.02], [1.98, 8.17, 47.02], [0.09, 1.17, 46.91], [2.09, 3.99, 45.22], [-0.02, 11.0, 45.11], [-0.02, 5.35, 45.11], [-2.13, 3.99, 45.0], [-0.13, 1.16, 43.31], [1.98, 8.18, 43.2], [-2.02, 8.17, 43.21], [0.09, 6.82, 43.1], [-1.91, 3.99, 41.41], [-0.02, 5.35, 41.3], [-0.02, 10.99, 41.3], [1.87, 3.99, 41.19], [-0.13, 6.81, 39.5], [-2.02, 8.18, 39.39], [1.98, 8.17, 39.39], [0.09, 1.17, 39.29], [2.09, 3.99, 37.59], [-0.02, 11.0, 37.49], [-0.02, 5.35, 37.49], [-2.13, 3.99, 37.38], [-0.14, 1.17, 35.68], [1.96, 8.16, 35.59], [-2.01, 8.16, 35.59], [0.09, 6.8, 35.46], [-1.9, 3.99, 33.8], [-0.02, 5.36, 33.63], [-0.03, 10.96, 33.7], [1.86, 3.98, 33.59], [-0.1, 6.8, 31.81], [-1.94, 8.21, 31.75], [1.92, 8.27, 31.72], [0.1, 1.25, 31.71]], "largest_force_eV_per_A": 0.014}, "run_times": ["structure search with the learned potential PET-MAD and D3 (96 atoms): 130 s on 16 vCPUs (AMD EPYC).", "r²SCAN+rVV10 potentials and edges of a bulk crystal in our DFT code, 2 runs (2 to 8 atoms): 5 to 9 s each on 16 vCPUs (AMD EPYC, Intel Xeon).", "HSE06 band edges of a bulk crystal in our DFT code, 2 runs (2 to 8 atoms): 9 to 11 s each on 16 vCPUs (AMD EPYC, Intel Xeon).", "r²SCAN+rVV10 relaxation of a slab in our DFT code, 3 runs (48 to 96 atoms): 56 to 408 s each on 16 vCPUs (AMD EPYC).", "r²SCAN+rVV10 single point of a slab in our DFT code, 3 runs (48 to 96 atoms): 25 to 319 s each on 16 vCPUs (AMD EPYC)."]}